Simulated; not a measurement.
{"material": "amorphous Ta₄₁Si₃₆Y₁₃Ti₁₀ oxynitride with 31% N", "family": "silicate, aluminate and oxynitride glasses", "design": {"Al": 0, "Mg": 0, "Sr": 0, "La": 0, "Y": 13, "Sc": 0, "Ta": 41, "Ti": 10, "nitrogen": 31}, "nominal_atomic_percent": {"Ta": 14.37, "Si": 12.62, "Y": 4.56, "Ti": 3.5, "O": 44.81, "N": 20.13}, "method": "One small cell of this glass, which a learned potential quenched from the melt. r²SCAN in the DFT code relaxed the atoms without spin, in a cell whose volume the potential had set, and HSE06 was run on the result. A gap lies between a cell's highest filled and lowest empty levels at Γ, so tail and defect states count. The formation energy is from the elements' crystals and O₂ and N₂ molecules, with no correction. The quench is many orders of magnitude faster than any real melt's, and the glass has no hydrogen or pores, so a deposited film may be denser or lighter. This composition may crystallise, unmix or lose nitrogen when it is really melted.", "check_against_measurements": "None of these values has been checked against measurements.", "atoms_in_the_cell": {"N": 16, "O": 36, "Si": 10, "Ta": 11, "Ti": 4, "Y": 3}, "shows_crystalline_order": false, "formation_energy_ev_per_atom": -2.414, "r2scan_gap_ev": 2.255, "hse06_gap_ev": 3.293, "relaxation": {"converged": true, "steps": 11, "energy_change_ev": -0.452, "largest_force_left_ev_per_angstrom": 0.028}, "structure_from_the_learned_potential": {"cubic_cell_side_angstrom": 10.293, "positions_angstrom": {"N": [[5.474, 1.129, 8.198], [1.339, 4.948, 9.841], [4.985, 7.606, 5.607], [3.544, 4.98, 4.729], [0.693, 1.878, 5.137], [2.827, 2.884, 7.189], [1.916, 6.082, 7.255], [7.589, 9.01, 5.46], [4.437, 5.431, 7.662], [1.466, 9.176, 0.956], [4.629, 9.408, 0.84], [5.412, 2.125, 0.306], [9.591, 6.492, 6.004], [5.236, 3.93, 2.521], [3.701, 9.262, 3.219], [10.041, 0.665, 9.964]], "O": [[3.097, 7.354, 9.93], [3.824, 2.34, 4.48], [7.311, 6.283, 4.365], [6.606, 9.306, 2.869], [0.39, 9.397, 5.743], [4.242, 4.912, 0.091], [1.432, 6.959, 2.06], [8.229, 0.849, 7.266], [7.521, 2.272, 1.962], [0.713, 0.797, 7.657], [6.449, 3.752, 8.697], [0.473, 8.345, 8.376], [8.824, 7.508, 0.712], [5.193, 0.137, 5.748], [10.253, 2.209, 2.694], [2.609, 3.444, 2.625], [10.005, 3.185, 0.464], [5.165, 1.177, 2.67], [6.979, 5.596, 6.986], [9.37, 10.022, 2.092], [6.651, 5.794, 1.007], [8.476, 1.015, 4.286], [5.579, 3.333, 6.322], [7.9, 1.874, 9.652], [2.729, 1.273, 0.774], [6.679, 8.415, 7.753], [9.43, 7.915, 3.528], [8.838, 5.25, 9.801], [2.957, 10.15, 8.729], [2.719, 0.312, 5.832], [9.974, 3.451, 8.105], [4.261, 6.541, 2.046], [9.065, 5.419, 2.185], [0.679, 5.073, 4.109], [2.421, 7.857, 5.519], [8.914, 3.663, 4.669]], "Si": [[6.357, 2.232, 9.216], [5.152, 9.846, 2.427], [3.88, 3.767, 3.627], [5.134, 5.29, 1.411], [5.848, 4.523, 7.426], [5.911, 2.441, 1.898], [1.092, 0.539, 6.082], [8.247, 5.957, 0.851], [9.584, 2.197, 4.229], [10.12, 4.268, 9.535]], "Ta": [[3.572, 6.221, 6.058], [2.967, 5.669, 9.11], [9.132, 5.6, 4.326], [6.849, 7.241, 5.977], [0.707, 7.602, 6.605], [6.704, 10.077, 6.96], [4.14, 0.653, 10.046], [10.179, 8.259, 1.804], [4.179, 1.983, 6.423], [1.181, 9.793, 9.387], [3.133, 8.022, 1.488]], "Ti": [[8.214, 9.544, 3.775], [9.114, 1.62, 1.164], [9.418, 1.618, 8.456], [3.837, 9.116, 5.113]], "Y": [[2.241, 1.314, 2.967], [0.992, 4.663, 1.932], [1.125, 3.978, 6.25]]}}, "structure_relaxed_by_dft": {"cubic_cell_side_angstrom": 10.293, "positions_angstrom": {"N": [[5.506, 1.155, 8.168], [1.314, 5.0, 9.846], [5.014, 7.564, 5.502], [3.488, 4.951, 4.81], [0.701, 1.846, 5.102], [2.892, 2.861, 7.331], [1.897, 6.072, 7.243], [7.595, 9.019, 5.466], [4.454, 5.486, 7.69], [1.444, 9.171, 0.852], [4.59, 9.444, 0.846], [5.428, 2.135, 0.302], [9.518, 6.515, 5.96], [5.244, 3.933, 2.558], [3.673, 9.292, 3.224], [10.005, 0.658, 9.916]], "O": [[3.105, 7.298, 9.951], [3.85, 2.34, 4.534], [7.358, 6.359, 4.24], [6.593, 9.302, 2.857], [0.385, 9.36, 5.75], [4.234, 4.881, 0.132], [1.429, 7.036, 2.098], [8.256, 0.788, 7.272], [7.536, 2.274, 1.927], [0.725, 0.787, 7.628], [6.443, 3.796, 8.704], [0.465, 8.336, 8.325], [8.81, 7.482, 0.719], [5.172, 0.038, 5.763], [10.24, 2.254, 2.687], [2.626, 3.459, 2.709], [10.026, 3.204, 0.467], [5.187, 1.187, 2.696], [6.977, 5.579, 6.882], [9.319, 10.069, 1.995], [6.658, 5.757, 1.021], [8.476, 0.998, 4.267], [5.541, 3.334, 6.351], [7.921, 1.922, 9.623], [2.754, 1.347, 0.905], [6.598, 8.398, 7.743], [9.467, 8.027, 3.509], [8.821, 5.222, 9.813], [2.941, 10.204, 8.778], [2.715, 0.315, 5.806], [10.006, 3.459, 8.086], [4.279, 6.569, 2.02], [9.073, 5.401, 2.209], [0.669, 5.104, 4.08], [2.43, 7.89, 5.542], [8.9, 3.615, 4.71]], "Si": [[6.359, 2.265, 9.203], [5.137, 9.856, 2.434], [3.909, 3.771, 3.703], [5.14, 5.288, 1.435], [5.849, 4.552, 7.41], [5.908, 2.439, 1.903], [1.087, 0.499, 6.055], [8.256, 5.926, 0.87], [9.577, 2.175, 4.216], [10.123, 4.275, 9.512]], "Ta": [[3.591, 6.248, 6.092], [2.99, 5.609, 9.126], [9.141, 5.505, 4.33], [6.88, 7.214, 5.857], [0.687, 7.56, 6.578], [6.685, 10.027, 6.974], [4.089, 0.71, 10.118], [10.127, 8.317, 1.771], [4.225, 1.94, 6.528], [1.151, 9.812, 9.318], [3.068, 8.004, 1.466]], "Ti": [[8.182, 9.54, 3.787], [9.114, 1.65, 1.114], [9.396, 1.603, 8.402], [3.845, 9.08, 5.102]], "Y": [[2.313, 1.34, 3.114], [0.987, 4.602, 1.934], [1.278, 3.918, 6.269]]}}, "run_times": ["a learned potential's quench at 7 K/ps in LAMMPS, 4 melts to a run, 4 runs (399 to 400 atoms): 3,602 to 4,398 s each on 4 vCPUs (AMD EPYC).", "a learned potential's quench of 6 small cells in LAMMPS (80 atoms): 183 s on 4 vCPUs (AMD EPYC).", "r²SCAN relaxation, 6 runs (77 to 80 atoms): 41 to 115 s each on 16 vCPUs (AMD EPYC, Intel Xeon).", "r²SCAN single point, 6 runs (77 to 80 atoms): 7 to 14 s each on 16 vCPUs (AMD EPYC, Intel Xeon).", "HSE06 single point, 6 runs (77 to 80 atoms): 20 to 33 s each on 16 vCPUs (AMD EPYC, Intel Xeon)."]}